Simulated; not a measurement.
{"series": "RhAl (CsCl type) with any excess held in solution", "what_changes": "the composition", "about": "These values are gathered from the members' own records, and the series may have further members that aren't given here. A pair of members is compared in the methods that have both. The methods disagree on it if two put it in opposite orders, each by more than any stated margin, and it's otherwise too close to tell if one is within that margin. Signs are counted likewise. A percentage is null where the mean size is within the margin. Agreement between methods doesn't show that they're right.", "quantities": [{"quantity": "the activation energy for carrying Al through the bulk, in the direction where it's least, in eV", "methods_and_checks": ["Plane-wave DFT, on the structures of each member's meta-GGA, which began from a learned potential's search. PBEsol and RPBE are single points. An activation energy is the slope of the net transport's Arrhenius plot at 300 °C, with dilute defects in equilibrium, and includes their formation. In a compound a tracer's can be lower. This method missed its lab check. The main method differed from the measured values of 12 energies of vacancies' formation and migration by 12% on average; 5 elements' activation energies of self-diffusion by 3% on average; 5 elements' diffusion coefficients at high temperatures by a factor of 6.9 on average (all too low); 7 tracers' activation energies in compounds by 27% on average (5 too high); and 4 tracers' diffusion coefficients in compounds by a factor of 110 on average (all too low). Those are in Al, Co, Cu, Mo, MoSi2, Ni2Si, Ni3Al, NiAl, TiAl and W, and we found no firm value for Ru, Rh or Ir. Only the compounds' tracers were outside our limits. Compounds were taken as exactly stoichiometric, though a slight excess of one element can move their energies by more than these misses."], "members": [{"member": "0.2 at.% more Rh", "r²SCAN": 2.2, "PBEsol": 2.11, "RPBE": 1.94}, {"member": "stoichiometric", "r²SCAN": 3.05, "PBEsol": 3.07, "RPBE": 2.7}, {"member": "0.2 at.% more Al", "r²SCAN": 3.89, "PBEsol": 4.0, "RPBE": 3.46}], "agreement": {"margin": 0.05, "all methods": {"on_each_member's_sign": {"agree": 3, "disagree": 0}, "on_each_pair's_order": {"agree": 3, "disagree": 0}}, "PBEsol against r²SCAN": {"on_each_member's_sign": {"agree": 3, "disagree": 0}, "on_each_pair's_order": {"agree": 3, "disagree": 0}, "mean_difference": 0.0133, "mean_absolute_difference_as_percent_of_the_mean_size": 2.4, "mean_absolute_difference_in_changes_between_members_as_percent_of_their_mean_size": 11.8}, "RPBE against r²SCAN": {"on_each_member's_sign": {"agree": 3, "disagree": 0}, "on_each_pair's_order": {"agree": 3, "disagree": 0}, "mean_difference": -0.347, "mean_absolute_difference_as_percent_of_the_mean_size": 11.4, "mean_absolute_difference_in_changes_between_members_as_percent_of_their_mean_size": 10.1}}}, {"quantity": "the activation energy for carrying Rh through the bulk, in the direction where it's least, in eV", "methods_and_checks": ["Plane-wave DFT, on the structures of each member's meta-GGA, which began from a learned potential's search. PBEsol and RPBE are single points. An activation energy is the slope of the net transport's Arrhenius plot at 300 °C, with dilute defects in equilibrium, and includes their formation. In a compound a tracer's can be lower. This method missed its lab check. The main method differed from the measured values of 12 energies of vacancies' formation and migration by 12% on average; 5 elements' activation energies of self-diffusion by 3% on average; 5 elements' diffusion coefficients at high temperatures by a factor of 6.9 on average (all too low); 7 tracers' activation energies in compounds by 27% on average (5 too high); and 4 tracers' diffusion coefficients in compounds by a factor of 110 on average (all too low). Those are in Al, Co, Cu, Mo, MoSi2, Ni2Si, Ni3Al, NiAl, TiAl and W, and we found no firm value for Ru, Rh or Ir. Only the compounds' tracers were outside our limits. Compounds were taken as exactly stoichiometric, though a slight excess of one element can move their energies by more than these misses."], "members": [{"member": "0.2 at.% more Rh", "r²SCAN": 3.13, "PBEsol": 2.54, "RPBE": 2.78}, {"member": "stoichiometric", "r²SCAN": 3.98, "PBEsol": 4.0, "RPBE": 3.51}, {"member": "0.2 at.% more Al", "r²SCAN": 3.57, "PBEsol": 3.52, "RPBE": 3.16}], "agreement": {"margin": 0.05, "all methods": {"on_each_member's_sign": {"agree": 3, "disagree": 0}, "on_each_pair's_order": {"agree": 3, "disagree": 0}}, "PBEsol against r²SCAN": {"on_each_member's_sign": {"agree": 3, "disagree": 0}, "on_each_pair's_order": {"agree": 3, "disagree": 0}, "mean_difference": -0.207, "mean_absolute_difference_as_percent_of_the_mean_size": 6.2, "mean_absolute_difference_in_changes_between_members_as_percent_of_their_mean_size": 71.8}, "RPBE against r²SCAN": {"on_each_member's_sign": {"agree": 3, "disagree": 0}, "on_each_pair's_order": {"agree": 3, "disagree": 0}, "mean_difference": -0.41, "mean_absolute_difference_as_percent_of_the_mean_size": 11.5, "mean_absolute_difference_in_changes_between_members_as_percent_of_their_mean_size": 14.1}}}, {"quantity": "the activation energy for carrying whole formula units through the bulk, in the direction where it's least, in eV", "methods_and_checks": ["Plane-wave DFT, on the structures of each member's meta-GGA, which began from a learned potential's search. PBEsol and RPBE are single points. An activation energy is the slope of the net transport's Arrhenius plot at 300 °C, with dilute defects in equilibrium, and includes their formation. In a compound a tracer's can be lower. This method missed its lab check. The main method differed from the measured values of 12 energies of vacancies' formation and migration by 12% on average; 5 elements' activation energies of self-diffusion by 3% on average; 5 elements' diffusion coefficients at high temperatures by a factor of 6.9 on average (all too low); 7 tracers' activation energies in compounds by 27% on average (5 too high); and 4 tracers' diffusion coefficients in compounds by a factor of 110 on average (all too low). Those are in Al, Co, Cu, Mo, MoSi2, Ni2Si, Ni3Al, NiAl, TiAl and W, and we found no firm value for Ru, Rh or Ir. Only the compounds' tracers were outside our limits. Compounds were taken as exactly stoichiometric, though a slight excess of one element can move their energies by more than these misses."], "members": [{"member": "0.2 at.% more Rh", "r²SCAN": 3.13, "PBEsol": 2.54, "RPBE": 2.78}, {"member": "stoichiometric", "r²SCAN": 3.98, "PBEsol": 4.0, "RPBE": 3.51}, {"member": "0.2 at.% more Al", "r²SCAN": 3.89, "PBEsol": 4.0, "RPBE": 3.46}], "agreement": {"margin": 0.05, "all methods": {"on_each_member's_sign": {"agree": 3, "disagree": 0}, "on_each_pair's_order": {"agree": 2, "disagree": 0, "too_close_to_tell": 1}}, "PBEsol against r²SCAN": {"on_each_member's_sign": {"agree": 3, "disagree": 0}, "on_each_pair's_order": {"agree": 2, "disagree": 0, "too_close_to_tell": 1}, "mean_difference": -0.153, "mean_absolute_difference_as_percent_of_the_mean_size": 6.5, "mean_absolute_difference_in_changes_between_members_as_percent_of_their_mean_size": 82.4}, "RPBE against r²SCAN": {"on_each_member's_sign": {"agree": 3, "disagree": 0}, "on_each_pair's_order": {"agree": 2, "disagree": 0, "too_close_to_tell": 1}, "mean_difference": -0.417, "mean_absolute_difference_as_percent_of_the_mean_size": 11.4, "mean_absolute_difference_in_changes_between_members_as_percent_of_their_mean_size": 14.1}}}]}